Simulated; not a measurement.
{"series": "Ru clusters on α-cristobalite SiO₂(101) with 4.9 F per nm²", "what_changes": "the number of atoms", "about": "These values are gathered from the members' own records, and the series may have further members that aren't given here. A pair of members is compared in the methods that have both. The methods disagree on it if two put it in opposite orders, each by more than any stated margin, and it's otherwise too close to tell if one is within that margin. Signs are counted likewise. A percentage is null where the mean size is within the margin. Agreement between methods doesn't show that they're right.", "quantities": [{"quantity": "heaped less flat, for the whole cluster (positive if flat is lower), in eV", "methods_and_checks": ["Slab DFT in our DFT code, on the lowest flat and heaped clusters that a search with learned potentials and DFT found. Each semilocal method relaxed those, and any hybrid's or VASP's values are single points. A positive binding is a gain. One that breaks or much stretches a bond of the slab counts as reacted, and is used only where no other was found, or where most clusters react. A cluster is heaped if an atom sits on top of others, or stands over 1.2 Å above one and clearly further from the slab, so an upright one counts. Any other is called flat, and can be tilted, puckered or even three-dimensional. Either may be a saddle. This method missed our own marks against measurements. In r²SCAN+rVV10, dimers' binding on metals had a median error of 47% (0.09 eV; always guessing the measured median gives 34%), too strong in 6 of 14, with the right sign in 10 of 11 changes over 0.1 eV. Lone atoms' binding, nearly all on metals, had a median error of 26% (0.53 eV; always guessing the measured median gives 15%), too strong in 21 of 26, with the right sign in 48 of 62 changes over 0.1 eV. Whether the flat cluster of six is the lower gave the observed wetting in 50 of 59 pairs, and wrongly said 'wets' in 9 and 'does not wet' in 0, while guessing that metals alone are wetted gets 50. No nitride, silica or passivated face was among these. The search can miss a form's lowest cluster, and the slab, its mesh or a sheet's cell can be too small. A search of twice the effort from another seed, on 25 random pairs whose surface mostly stays intact, ended over 0.1 eV lower for 8 of 129 structures and as much higher for 1 (by at most 1.2 eV, or 11% of that one's binding against free atoms). It found 6 forms that the first hadn't, and missed 3. With a denser mesh (and a metal one layer thicker) or a wider sheet, the binding per atom of 12 clusters of four against free atoms moved by at most 0.09 eV (2%). Heaped less flat moved by at most 0.11 eV (10% of its mean size), but for one case whose new search missed the lowest heap, by 2.0 eV."], "members": [{"member": "2 atoms", "note": "A reacted structure lies 0.8 eV lower in r²SCAN+rVV10. Its own record lists doubts.", "r²SCAN+rVV10": 0.02, "PBEsol": -0.01, "rev-vdW-DF2": 0.02, "HSE06+D3(BJ)": 0.03}, {"member": "3 atoms", "note": "A reacted structure lies 0.5 eV lower in r²SCAN+rVV10. Its own record lists doubts.", "r²SCAN+rVV10": -0.14, "PBEsol": -0.32, "rev-vdW-DF2": -0.27}, {"member": "4 atoms", "note": "A reacted structure lies 0.7 eV lower in r²SCAN+rVV10. Its own record lists doubts.", "r²SCAN+rVV10": -0.06, "PBEsol": -0.09, "HSE06+D3(BJ)": -0.11}], "agreement": {"margin": 0.05, "all methods": {"on_each_member's_sign": {"agree": 2, "disagree": 0, "too_close_to_tell": 1}, "on_each_pair's_order": {"agree": 3, "disagree": 0}}, "PBEsol against r²SCAN+rVV10": {"on_each_member's_sign": {"agree": 2, "disagree": 0, "too_close_to_tell": 1}, "on_each_pair's_order": {"agree": 3, "disagree": 0}, "mean_difference": -0.08, "mean_absolute_difference_as_percent_of_the_mean_size": 109.1, "mean_absolute_difference_in_changes_between_members_as_percent_of_their_mean_size": 93.8}, "rev-vdW-DF2 against r²SCAN+rVV10": {"on_each_member's_sign": {"agree": 1, "disagree": 0, "too_close_to_tell": 1}, "on_each_pair's_order": {"agree": 1, "disagree": 0}, "mean_difference": -0.065, "mean_absolute_difference_as_percent_of_the_mean_size": 81.2, "mean_absolute_difference_in_changes_between_members_as_percent_of_their_mean_size": 81.2}, "HSE06+D3(BJ) against r²SCAN+rVV10": {"on_each_member's_sign": {"agree": 1, "disagree": 0, "too_close_to_tell": 1}, "on_each_pair's_order": {"agree": 1, "disagree": 0}, "mean_difference": -0.02, "mean_absolute_difference_as_percent_of_the_mean_size": null, "mean_absolute_difference_in_changes_between_members_as_percent_of_their_mean_size": 75.0}}}, {"quantity": "binding of the last atom, against a lone adatom, in eV", "methods_and_checks": ["Slab DFT in our DFT code, on the lowest flat and heaped clusters that a search with learned potentials and DFT found. Each semilocal method relaxed those, and any hybrid's or VASP's values are single points. A positive binding is a gain. One that breaks or much stretches a bond of the slab counts as reacted, and is used only where no other was found, or where most clusters react. A cluster is heaped if an atom sits on top of others, or stands over 1.2 Å above one and clearly further from the slab, so an upright one counts. Any other is called flat, and can be tilted, puckered or even three-dimensional. Either may be a saddle. This method missed our own marks against measurements. In r²SCAN+rVV10, dimers' binding on metals had a median error of 47% (0.09 eV; always guessing the measured median gives 34%), too strong in 6 of 14, with the right sign in 10 of 11 changes over 0.1 eV. Lone atoms' binding, nearly all on metals, had a median error of 26% (0.53 eV; always guessing the measured median gives 15%), too strong in 21 of 26, with the right sign in 48 of 62 changes over 0.1 eV. Whether the flat cluster of six is the lower gave the observed wetting in 50 of 59 pairs, and wrongly said 'wets' in 9 and 'does not wet' in 0, while guessing that metals alone are wetted gets 50. No nitride, silica or passivated face was among these. The search can miss a form's lowest cluster, and the slab, its mesh or a sheet's cell can be too small. A search of twice the effort from another seed, on 25 random pairs whose surface mostly stays intact, ended over 0.1 eV lower for 8 of 129 structures and as much higher for 1 (by at most 1.2 eV, or 11% of that one's binding against free atoms). It found 6 forms that the first hadn't, and missed 3. With a denser mesh (and a metal one layer thicker) or a wider sheet, the binding per atom of 12 clusters of four against free atoms moved by at most 0.09 eV (2%). Heaped less flat moved by at most 0.11 eV (10% of its mean size), but for one case whose new search missed the lowest heap, by 2.0 eV."], "members": [{"member": "2 atoms", "note": "A reacted structure lies 0.8 eV lower in r²SCAN+rVV10. Its own record lists doubts.", "r²SCAN+rVV10": 2.26, "HSE06+D3(BJ)": 1.93}, {"member": "3 atoms", "note": "A reacted structure lies 0.5 eV lower in r²SCAN+rVV10. Its own record lists doubts.", "r²SCAN+rVV10": 4.02}, {"member": "4 atoms", "note": "A reacted structure lies 0.7 eV lower in r²SCAN+rVV10. Its own record lists doubts.", "r²SCAN+rVV10": 3.38}, {"member": "5 atoms", "note": "A reacted structure lies 0.6 eV lower in r²SCAN+rVV10. Its own record lists doubts.", "r²SCAN+rVV10": 4.24}, {"member": "6 atoms", "note": "A reacted structure lies 0.8 eV lower in r²SCAN+rVV10. Its own record lists doubts.", "r²SCAN+rVV10": 4.01}]}, {"quantity": "energy per atom over the bulk metal, in eV", "methods_and_checks": ["Slab DFT in our DFT code, on the lowest flat and heaped clusters that a search with learned potentials and DFT found. Each semilocal method relaxed those, and any hybrid's or VASP's values are single points. A positive binding is a gain. One that breaks or much stretches a bond of the slab counts as reacted, and is used only where no other was found, or where most clusters react. A cluster is heaped if an atom sits on top of others, or stands over 1.2 Å above one and clearly further from the slab, so an upright one counts. Any other is called flat, and can be tilted, puckered or even three-dimensional. Either may be a saddle. This method missed our own marks against measurements. In r²SCAN+rVV10, dimers' binding on metals had a median error of 47% (0.09 eV; always guessing the measured median gives 34%), too strong in 6 of 14, with the right sign in 10 of 11 changes over 0.1 eV. Lone atoms' binding, nearly all on metals, had a median error of 26% (0.53 eV; always guessing the measured median gives 15%), too strong in 21 of 26, with the right sign in 48 of 62 changes over 0.1 eV. Whether the flat cluster of six is the lower gave the observed wetting in 50 of 59 pairs, and wrongly said 'wets' in 9 and 'does not wet' in 0, while guessing that metals alone are wetted gets 50. No nitride, silica or passivated face was among these. The search can miss a form's lowest cluster, and the slab, its mesh or a sheet's cell can be too small. A search of twice the effort from another seed, on 25 random pairs whose surface mostly stays intact, ended over 0.1 eV lower for 8 of 129 structures and as much higher for 1 (by at most 1.2 eV, or 11% of that one's binding against free atoms). It found 6 forms that the first hadn't, and missed 3. With a denser mesh (and a metal one layer thicker) or a wider sheet, the binding per atom of 12 clusters of four against free atoms moved by at most 0.09 eV (2%). Heaped less flat moved by at most 0.11 eV (10% of its mean size), but for one case whose new search missed the lowest heap, by 2.0 eV."], "members": [{"member": "2 atoms", "note": "A reacted structure lies 0.8 eV lower in r²SCAN+rVV10. Its own record lists doubts.", "r²SCAN+rVV10": 5.02, "PBEsol": 5.46, "rev-vdW-DF2": 5.03}, {"member": "3 atoms", "note": "A reacted structure lies 0.5 eV lower in r²SCAN+rVV10. Its own record lists doubts.", "r²SCAN+rVV10": 4.06, "PBEsol": 4.39, "rev-vdW-DF2": 4.14}, {"member": "4 atoms", "note": "A reacted structure lies 0.7 eV lower in r²SCAN+rVV10. Its own record lists doubts.", "r²SCAN+rVV10": 3.74, "PBEsol": 3.94, "rev-vdW-DF2": 3.74}, {"member": "5 atoms", "note": "A reacted structure lies 0.6 eV lower in r²SCAN+rVV10. Its own record lists doubts.", "r²SCAN+rVV10": 3.37, "PBEsol": 3.42, "rev-vdW-DF2": 3.25}, {"member": "6 atoms", "note": "A reacted structure lies 0.8 eV lower in r²SCAN+rVV10. Its own record lists doubts.", "r²SCAN+rVV10": 3.17, "PBEsol": 3.23, "rev-vdW-DF2": 3.07}], "agreement": {"margin": 0.04, "all methods": {"on_each_member's_sign": {"agree": 5, "disagree": 0}, "on_each_pair's_order": {"agree": 10, "disagree": 0}}, "PBEsol against r²SCAN+rVV10": {"on_each_member's_sign": {"agree": 5, "disagree": 0}, "on_each_pair's_order": {"agree": 10, "disagree": 0}, "mean_difference": 0.216, "mean_absolute_difference_as_percent_of_the_mean_size": 5.6, "mean_absolute_difference_in_changes_between_members_as_percent_of_their_mean_size": 23.9}, "rev-vdW-DF2 against r²SCAN+rVV10": {"on_each_member's_sign": {"agree": 5, "disagree": 0}, "on_each_pair's_order": {"agree": 10, "disagree": 0}, "mean_difference": -0.026, "mean_absolute_difference_as_percent_of_the_mean_size": 1.6, "mean_absolute_difference_in_changes_between_members_as_percent_of_their_mean_size": 11.6}}}]}